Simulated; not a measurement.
{"material": "amorphous Si₁₃Ge₁₀Sb₁₀Te₃₄.₈S₃₂.₂", "family": "chalcogenide glasses", "design": {"Ge": 10, "As": 0, "Sb": 10, "Si": 13, "Ga": 0, "chalcogens": {"Te": 52, "S": 48}}, "nominal_atomic_percent": {"Si": 13, "Ge": 10, "Sb": 10, "Te": 34.84, "S": 32.16}, "method": "One small cell of this glass, which a learned potential quenched from the melt. r²SCAN-D3 in the DFT code relaxed the atoms without spin, in a cell whose volume the potential had set, and HSE06 was run on the result. A gap lies between a cell's highest filled and lowest empty levels at Γ. The gap without tail states leaves about four orbitals per hundred atoms out of each band. The formation energy is from the elements' crystals, with no correction. The quench is many orders of magnitude faster than any real melt's, and the glass has no hydrogen or pores, so a deposited film may be denser or lighter. This composition may crystallise or unmix when it is really melted. In tests r²SCAN-D3 lowered the potential's resting cells by 20 to 75 meV/atom, so the potential's structures are approximate.", "check_against_measurements": "None of these values has been checked against measurements.", "atoms_in_the_cell": {"Ge": 8, "S": 25, "Sb": 8, "Si": 10, "Te": 28}, "shows_crystalline_order": false, "formation_energy_ev_per_atom": -0.242, "r2scan_gap_ev": 0.971, "r2scan_gap_without_tail_states_ev": 1.561, "hse06_gap_ev": 1.362, "hse06_gap_without_tail_states_ev": 2.007, "relaxation": {"converged": true, "steps": 26, "energy_change_ev": -1.725, "largest_force_left_ev_per_angstrom": 0.032}, "structure_from_the_learned_potential": {"cubic_cell_side_angstrom": 13.751, "positions_angstrom": {"Ge": [[11.626, 5.349, 12.315], [10.196, 6.785, 9.197], [4.89, 7.029, 7.694], [1.538, 4.637, 11.947], [0.44, 11.62, 13.21], [9.826, 6.708, 5.624], [12.456, 7.706, 12.149], [12.171, 9.663, 10.598]], "S": [[3.024, 0.163, 5.846], [4.262, 13.69, 2.6], [11.885, 5.82, 5.906], [0.906, 11.143, 6.443], [9.142, 4.986, 4.296], [3.341, 3.766, 6.358], [1.575, 3.331, 10.167], [10.381, 2.723, 6.746], [11.817, 13.336, 5.692], [6.84, 2.94, 6.277], [6.122, 8.546, 8.771], [4.897, 7.7, 2.076], [5.207, 8.302, 12.271], [3.306, 10.161, 4.457], [4.193, 11.344, 7.641], [11.996, 2.763, 3.94], [1.729, 2.241, 3.7], [8.495, 0.037, 7.696], [5.084, 1.151, 8.327], [1.415, 6.938, 1.849], [0.994, 12.649, 3.145], [1.798, 10.176, 0.68], [6.379, 13.315, 5.295], [8.654, 6.683, 7.55], [13.627, 9.499, 3.694]], "Sb": [[11.601, 0.658, 13.269], [4.332, 9.935, 9.705], [4.101, 2.144, 1.227], [4.207, 5.749, 3.603], [3.248, 7.493, 0.026], [4.716, 12.141, 13.109], [7.323, 7.01, 1.401], [6.722, 6.399, 12.326]], "Si": [[2.546, 0.25, 3.755], [1.311, 10.921, 4.366], [11.995, 1.683, 5.795], [8.302, 12.612, 5.9], [6.703, 0.908, 6.926], [5.08, 3.12, 7.474], [2.112, 2.091, 5.8], [0.523, 8.823, 1.76], [2.824, 10.169, 6.569], [10.86, 4.087, 5.169]], "Te": [[9.985, 11.09, 10.827], [2.401, 7.848, 7.523], [5.192, 4.922, 9.233], [11.93, 8.387, 0.873], [10.018, 13.029, 4.073], [9.719, 8.987, 4.383], [6.421, 11.398, 1.522], [9.05, 7.934, 11.293], [5.605, 1.051, 12.875], [8.251, 9.603, 0.599], [8.347, 3.197, 13.14], [6.066, 6.81, 5.38], [13.419, 3.884, 13.544], [11.79, 11.763, 0.489], [12.15, 8.322, 8.373], [0.597, 11.114, 10.653], [1.429, 0.376, 13.458], [1.573, 0.899, 10.75], [10.934, 4.402, 9.996], [1.232, 7.21, 11.342], [10.72, 0.019, 10.664], [6.307, 11.6, 10.89], [9.949, 5.107, 0.61], [0.166, 2.12, 7.384], [8.374, 10.168, 6.495], [9.166, 1.016, 0.899], [3.908, 4.739, 13.065], [6.024, 3.856, 2.522]]}}, "structure_relaxed_by_dft": {"cubic_cell_side_angstrom": 13.751, "positions_angstrom": {"Ge": [[11.641, 5.136, 12.157], [10.238, 6.644, 9.161], [4.952, 7.173, 7.502], [1.668, 4.531, 11.91], [0.349, 11.504, 13.254], [9.849, 7.06, 5.614], [12.462, 7.498, 12.175], [12.102, 9.512, 10.682]], "S": [[2.948, 0.227, 5.925], [4.122, 13.658, 2.614], [11.941, 6.192, 5.733], [0.61, 10.976, 6.523], [9.233, 5.467, 4.092], [3.287, 3.827, 6.323], [2.332, 2.88, 10.465], [10.264, 3.097, 6.523], [11.758, 13.695, 5.536], [6.668, 2.765, 6.146], [6.189, 8.805, 8.377], [5.154, 7.581, 1.836], [5.364, 8.017, 11.923], [3.246, 10.374, 4.693], [3.708, 11.507, 8.054], [12.062, 3.149, 3.843], [1.587, 2.164, 3.687], [8.475, 0.42, 8.108], [5.0, 1.373, 8.549], [1.719, 6.947, 1.92], [0.837, 12.606, 3.325], [1.706, 10.132, 0.73], [6.379, 12.905, 5.985], [8.742, 6.478, 7.497], [13.608, 9.343, 3.719]], "Sb": [[11.514, 0.489, 13.39], [4.473, 9.852, 9.79], [4.01, 2.134, 1.387], [4.456, 5.676, 3.386], [3.361, 7.487, 13.597], [4.649, 12.017, 13.046], [7.521, 7.062, 1.229], [6.987, 6.258, 12.218]], "Si": [[2.438, 0.181, 3.849], [1.179, 10.836, 4.464], [11.915, 2.043, 5.687], [8.455, 12.714, 6.527], [6.603, 0.905, 7.196], [5.033, 3.204, 7.434], [2.047, 2.146, 5.783], [0.551, 8.658, 1.805], [2.627, 10.269, 6.768], [10.876, 4.488, 4.999]], "Te": [[10.013, 11.217, 10.753], [2.435, 7.86, 7.557], [5.273, 5.094, 9.073], [11.995, 8.012, 0.933], [9.619, 13.47, 4.401], [9.585, 9.477, 4.759], [6.223, 11.252, 1.577], [9.144, 7.885, 11.2], [5.223, 1.007, 12.87], [8.294, 9.786, 0.642], [8.372, 2.764, 12.59], [6.106, 7.046, 5.188], [13.476, 3.829, 13.454], [11.73, 11.573, 0.521], [12.202, 8.193, 8.422], [0.655, 10.753, 10.751], [1.209, 0.257, 13.315], [0.809, 1.045, 10.62], [10.999, 4.222, 9.831], [1.213, 7.053, 11.243], [11.314, 13.617, 10.6], [6.324, 11.732, 10.832], [9.846, 4.57, 0.271], [0.067, 2.562, 7.269], [9.588, 10.62, 7.373], [8.694, 0.347, 0.118], [3.938, 4.736, 13.178], [6.201, 3.648, 2.471]]}}, "run_times": ["a learned potential's quench at 0.5 K/ps in LAMMPS, 4 melts to a run, 4 runs (399 to 401 atoms): 6,942 to 7,009 s each on 4 vCPUs (AMD EPYC).", "a learned potential's quench of 6 small cells in LAMMPS (80 atoms): 204 s on 4 vCPUs (AMD EPYC).", "r²SCAN-D3 relaxation, 6 runs (79 to 81 atoms): 188 to 677 s each on 16 vCPUs (AMD EPYC, Intel Xeon).", "r²SCAN-D3 single point, 6 runs (79 to 81 atoms): 18 to 55 s each on 16 vCPUs (Intel Xeon).", "HSE06 single point, 6 runs (79 to 81 atoms): 104 to 221 s each on 16 vCPUs (AMD EPYC, Intel Xeon)."]}